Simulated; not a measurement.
{"series": "Paramagnetic pairs with P on a site of N in wurtzite GaN, at the charge 0", "what_changes": "its partner (a small v is a vacancy)", "about": "These values are gathered from the members' own records, and the series may have further members that aren't given here. A pair of members is compared in the methods that have both. The methods disagree on it if two put it in opposite orders, each by more than any stated margin, and it's otherwise too close to tell if one is within that margin. Signs are counted likewise. A percentage is null where the mean size is within the margin. Agreement between methods doesn't show that they're right.", "quantities": [{"quantity": "the principal hyperfine coupling of ⁶⁹Ga, for the shell and along the axis where it's largest in HSE06, in MHz", "methods_and_checks": ["These are calculated by DFT in VASP, in HSE06, a dielectric-dependent PBE0, r²SCAN and PBEsol, all at HSE06's static structure, with no spin–orbit coupling. Even in the hybrids, a small isotropic part can be off by tens of per cent or more for that reason, as each record's tests on radicals show. Each cell has one k-point. For the same spin density a coupling goes as 1/S. Against measured couplings, HSE06's median error in size was 7% for nuclei other than transition-metal guests' own, which passed our check, and 39% for those, which missed it: d³ and d⁵ ions were too small, and the d⁷ and d⁸ ions of Co, Ni and Cu too large."], "members": [{"member": "Be_Ga, S = 1/2", "HSE06": -46.1, "DD-PBE0": -44.7, "r²SCAN": -49.2, "PBEsol": -33.3}, {"member": "Ca_Ga, S = 1/2", "HSE06": -56.2, "DD-PBE0": -53.9, "r²SCAN": -54.0, "PBEsol": -41.6}, {"member": "Cd_Ga, S = 1/2", "HSE06": -55.3, "DD-PBE0": -52.8, "r²SCAN": -55.5, "PBEsol": -40.3}, {"member": "F_i, S = 1/2", "note": "never the lowest charge", "HSE06": 222.0, "DD-PBE0": 216.0, "r²SCAN": 211.0, "PBEsol": 233.0}, {"member": "Fe_Ga, S = 5/2", "HSE06": 9.34, "DD-PBE0": 10.2, "r²SCAN": 10.9, "PBEsol": 14.0}, {"member": "H_i, S = 1/2", "note": "never the lowest charge", "HSE06": 767.0, "DD-PBE0": 762.0, "r²SCAN": 784.0, "PBEsol": 760.0}, {"member": "Mg_Ga, S = 1/2", "HSE06": -47.4, "DD-PBE0": -45.5, "r²SCAN": -48.7, "PBEsol": -33.7}, {"member": "Mn_Ga, S = 2", "HSE06": 18.6, "DD-PBE0": 19.9, "r²SCAN": 22.4, "PBEsol": 25.3}, {"member": "N_i, S = 1/2", "note": "its own record has a further note", "HSE06": 189.0, "DD-PBE0": 191.0, "r²SCAN": 202.0, "PBEsol": 202.0}, {"member": "v_N, S = 1/2", "HSE06": 1056.0, "DD-PBE0": 1048.0, "r²SCAN": 1073.0, "PBEsol": 1014.0}], "agreement": {"margin": 1.0, "all methods": {"on_each_member's_sign": {"agree": 10, "disagree": 0}, "on_each_pair's_order": {"agree": 43, "disagree": 1, "too_close_to_tell": 1}}, "DD-PBE0 against HSE06": {"on_each_member's_sign": {"agree": 10, "disagree": 0}, "on_each_pair's_order": {"agree": 43, "disagree": 0, "too_close_to_tell": 2}, "mean_difference": -0.674, "mean_absolute_difference_as_percent_of_the_mean_size": 1.3, "mean_absolute_difference_in_changes_between_members_as_percent_of_their_mean_size": 1.1}, "r²SCAN against HSE06": {"on_each_member's_sign": {"agree": 10, "disagree": 0}, "on_each_pair's_order": {"agree": 43, "disagree": 0, "too_close_to_tell": 2}, "mean_difference": 3.9, "mean_absolute_difference_as_percent_of_the_mean_size": 2.8, "mean_absolute_difference_in_changes_between_members_as_percent_of_their_mean_size": 2.7}, "PBEsol against HSE06": {"on_each_member's_sign": {"agree": 10, "disagree": 0}, "on_each_pair's_order": {"agree": 43, "disagree": 0, "too_close_to_tell": 2}, "mean_difference": 4.25, "mean_absolute_difference_as_percent_of_the_mean_size": 5.7, "mean_absolute_difference_in_changes_between_members_as_percent_of_their_mean_size": 4.1}}}, {"quantity": "the principal hyperfine coupling of ¹⁴N, for the shell and along the axis where it's largest in HSE06, in MHz", "methods_and_checks": ["These are calculated by DFT in VASP, in HSE06, a dielectric-dependent PBE0, r²SCAN and PBEsol, all at HSE06's static structure, with no spin–orbit coupling. Even in the hybrids, a small isotropic part can be off by tens of per cent or more for that reason, as each record's tests on radicals show. Each cell has one k-point. For the same spin density a coupling goes as 1/S. Against measured couplings, HSE06's median error in size was 7% for nuclei other than transition-metal guests' own, which passed our check, and 39% for those, which missed it: d³ and d⁵ ions were too small, and the d⁷ and d⁸ ions of Co, Ni and Cu too large."], "members": [{"member": "Be_Ga, S = 1/2", "HSE06": 18.4, "DD-PBE0": 17.8, "r²SCAN": 20.3, "PBEsol": 15.4}, {"member": "Ca_Ga, S = 1/2", "HSE06": 14.1, "DD-PBE0": 13.7, "r²SCAN": 15.6, "PBEsol": 12.2}, {"member": "Cd_Ga, S = 1/2", "HSE06": 12.3, "DD-PBE0": 11.8, "r²SCAN": 13.9, "PBEsol": 10.4}, {"member": "F_i, S = 1/2", "note": "never the lowest charge", "HSE06": 24.1, "DD-PBE0": 23.4, "r²SCAN": 26.7, "PBEsol": 21.2}, {"member": "Fe_Ga, S = 5/2", "HSE06": 6.1, "DD-PBE0": 5.97, "r²SCAN": 7.36, "PBEsol": 5.16}, {"member": "H_i, S = 1/2", "note": "never the lowest charge", "HSE06": 17.9, "DD-PBE0": 18.1, "r²SCAN": 20.2, "PBEsol": 19.4}, {"member": "Mg_Ga, S = 1/2", "HSE06": 12.6, "DD-PBE0": 12.3, "r²SCAN": 14.5, "PBEsol": 11.1}, {"member": "Mn_Ga, S = 2", "HSE06": 1.53, "DD-PBE0": 1.41, "r²SCAN": 1.49, "PBEsol": 1.03}, {"member": "N_i, S = 1/2", "note": "its own record has a further note", "HSE06": 91.2, "DD-PBE0": 86.4, "r²SCAN": 108.0, "PBEsol": 71.6}, {"member": "v_N, S = 1/2", "HSE06": 37.1, "DD-PBE0": 36.5, "r²SCAN": 39.1, "PBEsol": 33.8}], "agreement": {"margin": 1.0, "all methods": {"on_each_member's_sign": {"agree": 10, "disagree": 0}, "on_each_pair's_order": {"agree": 43, "disagree": 0, "too_close_to_tell": 2}}, "DD-PBE0 against HSE06": {"on_each_member's_sign": {"agree": 10, "disagree": 0}, "on_each_pair's_order": {"agree": 43, "disagree": 0, "too_close_to_tell": 2}, "mean_difference": -0.795, "mean_absolute_difference_as_percent_of_the_mean_size": 3.5, "mean_absolute_difference_in_changes_between_members_as_percent_of_their_mean_size": 4.7}, "r²SCAN against HSE06": {"on_each_member's_sign": {"agree": 10, "disagree": 0}, "on_each_pair's_order": {"agree": 43, "disagree": 0, "too_close_to_tell": 2}, "mean_difference": 3.18, "mean_absolute_difference_as_percent_of_the_mean_size": 13.6, "mean_absolute_difference_in_changes_between_members_as_percent_of_their_mean_size": 15.0}, "PBEsol against HSE06": {"on_each_member's_sign": {"agree": 10, "disagree": 0}, "on_each_pair's_order": {"agree": 43, "disagree": 0, "too_close_to_tell": 2}, "mean_difference": -3.4, "mean_absolute_difference_as_percent_of_the_mean_size": 15.7, "mean_absolute_difference_in_changes_between_members_as_percent_of_their_mean_size": 20.3}}}]}